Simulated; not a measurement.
{"property": "migration barrier, by several methods", "host": "GaAs", "host_structure": "zinc-blende", "defect": "interstitial Mn", "charge": 1, "unpaired_electrons": 4, "definition": "The highest point of the lowest path that was found on which the guest can travel without end in at least one direction, counted from the defect's lowest form (a form is a relaxed local minimum), at a fixed charge and spin. As for diffusion in equilibrium, the path needn't pass through that form, though a guest that starts there has to get out of it first. The guest may take a host atom's site while that atom stays beside it (within 3.3 Å for the lowest form, unless the path has a lower one, and about 4.7 Å on the way, or 0.3 Å more in the larger cell). It leaves out the energy to form the defect, and any trapping at others. That path is r²SCAN's, for travel in all three dimensions. A rough first look in r²SCAN tried the charges +2, +1 and 0. This one was taken as the lowest of those over part of the gap. It needn't be the stable one at a given Fermi level.", "in_every_method": "The structures are r²SCAN's, in fixed supercells on the host's r²SCAN lattice, and the other methods' values are at those. A method shares the doubts of those that it builds on. There is no zero-point, thermal or spin–orbit term, and the two functionals have no added dispersion term. The number of unpaired electrons is held. A charged cell has a uniform background, and no correction, which would nearly cancel in a barrier.", "check_against_measurements": "The measured barriers were of guests and vacancies, mostly in silicon, all under 2.1 eV, and none of a halogen. RPA+ and CCSD(T) came no nearer than r²SCAN. The search can miss a lower form or path, which no later method would mend, and a measured barrier can include trapping or be along a harder direction.", "methods": [{"method": "r²SCAN", "program": "dft", "how": "Plane-wave PAW DFT, on the host's r²SCAN lattice, with the supercell fixed and all atoms free. Forms were relaxed from many starts and joined by climbing-image elastic bands, in r²SCAN at 420 eV, in 64 sites with 2×2×2 k-points. The search then went on from its low forms and hops in 216 sites with one mean-value k-point. In all it took 88 relaxations and 35 bands in r²SCAN. r²SCAN's barrier is from single points on the deciding structures, at 520 eV with 2×2×2 k-points. Those runs were made earlier, and aren't among the times below.", "known_error": "It missed 20 measured barriers in covalent semiconductors by 0.11 eV on average (at worst 0.75 too low).", "barrier_eV": 0.32}, {"method": "HSE06", "program": "dft", "how": "r²SCAN's value, plus the change from r²SCAN to HSE06 in self-consistent single points, in 64 sites at 520 eV with 2×2×2 k-points.", "known_error": "It missed 20 measured barriers in covalent semiconductors by 0.14 eV on average (at worst 0.76 too low).", "barrier_eV": 0.33}, {"method": "RPA+ on r²SCAN's orbitals", "program": "dft", "how": "r²SCAN's value, plus the change from r²SCAN to exact exchange with random-phase correlation and a local short-range correction, evaluated once on r²SCAN's orbitals. That is for the whole cell of 64 sites at 500 eV, without the cores' correlation, at the one k-point (½, ½, 0).", "known_error": "It missed 19 measured barriers in covalent semiconductors by 0.11 eV on average (at worst 0.78 too low). Another k-point moved its change by up to 0.24 eV in a test with a small gap, and by 0.03 or less in four others.", "barrier_eV": 0.34, "each_run_with_its_scf": ["43.8 minutes on 60 vCPUs, with 34 GiB", "44.6 minutes on 60 vCPUs, with 34 GiB"]}, {"method": "RPA+ on HSE06's orbitals", "program": "dft", "how": "HSE06's value, plus the change from HSE06 to exact exchange with random-phase correlation and a local short-range correction, evaluated once on HSE06's orbitals. That is for the whole cell of 64 sites at 500 eV, without the cores' correlation, at the one k-point (½, ½, 0).", "known_error": "It missed 20 measured barriers in covalent semiconductors by 0.11 eV on average (at worst 0.77 too low). Other k-points moved its change by up to 0.05 eV in five hops in Si and Ge.", "barrier_eV": 0.34, "each_run_with_its_scf": ["34.7 minutes on 60 vCPUs, with 48 GiB", "73.2 minutes on 60 vCPUs, with 48 GiB"]}, {"method": "CCSD(T) embedded in RPA+", "program": "dft", "how": "The value in RPA+ on HSE06's orbitals, plus the change when coupled cluster with singles, doubles and perturbative triples replaces it for a region around the defect, in the same cell and at the same k-point. It keeps about 8 to 11 virtual natural orbitals for each occupied one, with an MP2 correction for more. The rest of the crystal stays in RPA+.", "known_error": "It missed 20 measured barriers in covalent semiconductors by 0.11 eV on average (at worst 0.73 too low). A larger region or more virtual orbitals moved it by up to 0.03 eV in five simple closed-shell hops.", "why_null": "It wasn't run, since a region of whole shells, with all the nearest neighbours of the atoms that change, would have over about 33 occupied orbitals, the limit that was set for these machines' memory.", "barrier_eV": null}], "structures": {"about": "r²SCAN's places in the smaller cell, in Å, of the atoms near the change, at the minimum and then at the saddle, where like atoms are paired by nearness. The saddle needn't lie beside the minimum, so the arrows needn't show a single hop, and an atom's periodic image may be nearer to the guest than the place that is shown.", "unit_cell_ang": [[5.667, 0.0, 0.0], [0.0, 5.667, 0.0], [0.0, 0.0, 5.667]], "supercell_ang": [[0.0, -11.334, 0.0], [-11.334, 0.0, 0.0], [0.0, 0.0, -11.334]], "atoms": ["Mn 0.00 0.00 0.00 → -0.79 -0.80 -0.53", "Ga 0.00 0.01 -2.43 → 0.05 0.05 -2.58", "As 1.60 -1.60 -0.90 → 1.55 -1.53 -0.91", "As -1.60 1.60 -0.91 → -1.52 1.55 -0.91", "As -1.40 -1.40 1.83 → -1.42 -1.42 1.87", "Ga 0.06 -2.95 0.48 → 0.13 -3.01 0.52", "Ga -2.94 0.06 0.47 → -3.00 0.13 0.52", "As 1.40 1.40 1.83 → 1.42 1.41 1.86", "Ga -0.06 2.94 0.47 → 0.00 2.87 0.48", "Ga 2.95 -0.06 0.48 → 2.87 0.00 0.48"]}, "run_times": ["r²SCAN single point, in the DFT code, 2 runs (65 atoms): 61 s each on 16 vCPUs (AMD EPYC).", "HSE06 single point, in the DFT code, 2 runs (65 atoms): 407 to 465 s each on 16 vCPUs (AMD EPYC).", "RPA+ single point on r²SCAN's orbitals, in the DFT code, 2 runs (65 atoms): 2,628 to 2,680 s each on 60 vCPUs (Intel Xeon).", "RPA+ single point on HSE06's orbitals, in the DFT code, 2 runs (65 atoms): 2,081 to 4,391 s each on 60 vCPUs (AMD EPYC, Intel Xeon)."]}